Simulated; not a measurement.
{"material": "Pn-3m Cu₂O(110) on Fd-3m ZnAl₂S₄(110)", "family": "junctions of semiconductors and insulators", "design": {"substrate": "ZnAl2S4", "film": "Cu2O", "fit": 1}, "method": "One abrupt interface between two stoichiometric slabs in vacuum, at 0 K, with the film strained to the substrate. Indices are on the axes of each space group's standard setting. Each crystal was relaxed beforehand in r²SCAN+rVV10 in VASP. The learned potential PET-MAD ranked its faces and endings, and with D3 chose the arrangement, and but for magnetic metals and some other magnets set the film's thinning and inner displacements and each slab's far face, which DFT holds as they are. r²SCAN+rVV10 in our DFT code (PAW, 480 eV, dipole correction) relaxed up to 6 Å on each side of the interface, and the same atoms of each slab alone, for up to three pairs of endings. The values are those of the pair with the highest work of separation less the cost of its two cuts, which is the potential's less what the bare slabs gain in DFT. Band edges are those of the unstrained bulk crystals in HSE06, plus any spin–orbit shift from r²SCAN in VASP, lined up by the atoms' potentials in each slab's middle, and followed to the interface along any field there.", "check_against_measurements": {"summary": "The valence offsets were compared with published measurements on 103 pairs, whatever face was measured, and the conduction offsets on 40, many of them derived from measured gaps. They were 0.91 and 0.93 eV off (root mean square). Half of the valence offsets were within 0.38 eV, but 19 missed by over 1 eV, and the worst by 3.9 eV. Sorted afterwards, those with a face that is said to be made neutral by a partly filled plane, or with a warning of a field, did no better than predicting no change, and those with a gap of over 6 eV were about 1.2 eV off. The work and the dipole are unchecked. About a fifth of the library was added after this comparison: most of its magnets, ordered alloys and semimetals, every crystal of over 24 atoms, and those with Pr, Nd or a noble gas.", "properties": {"valence offset": {"bar": "missed, with a mean error in a change of 0.92 eV, against a bar of 0.35 and 1.76 for predicting no change", "least_change_taken_as_resolved": "0.95 eV"}, "conduction offset": {"bar": "missed, with a mean error in a change of 0.70 eV, against a bar of 0.35 and 1.42 for predicting no change", "least_change_taken_as_resolved": "0.95 eV"}}}, "known_limit": "Our DFT code often warns that a k-mesh, which is shifted off Γ, lacks the crystal's symmetry. For 107 bulk crystals with that warning, the HSE06 gaps were within 0.1 eV of VASP's. Its effect on the slabs is untested.", "warnings": ["Nothing tests how far the two crystals would react in time, or whether this interface could be grown. Other faces, endings or oxygen contents can give very different values."], "caution": "Some of these results are doubtful; see the notes after them.", "substrate": {"formula": "ZnAl2S4", "space_group": "Fd-3m", "lattice_lengths_A": [9.982, 9.982, 9.982], "face": "(110)", "cells_in_the_ending": 1, "outer_planes_before_relaxing": "AlS₂, Zn₂Al₂S₄ at 1.9 Å (the cut goes through a plane of Al₂S₄, and leaves it partly filled, with AlS₂)", "on_the_relaxed_bare_face": "each element's outermost atom lies at a depth of 0.0 Å for S, 0.8 Å for Al and 1.8 Å for Zn", "hse06_gap_eV": 3.41, "r2scan_rvv10_gap_without_spin_orbit_coupling_eV": 2.87, "spin_orbit_coupling_included": true, "bare_ionisation_energy_eV": 7.51, "bare_electron_affinity_eV": 4.1}, "film": {"formula": "Cu2O", "space_group": "Pn-3m", "lattice_lengths_A": [4.24, 4.24, 4.24], "face": "(110)", "cells_in_the_ending": 1, "outer_planes_before_relaxing": "Cu, Cu₂O₂ at 1.5 Å, Cu₂ at 3.0 Å (the cut goes through a plane of Cu₂, and leaves it partly filled, with Cu)", "on_the_relaxed_bare_face": "each element's outermost atom lies at a depth of 0.0 Å for Cu and 0.1 Å for O", "note": "The lattice lengths are the unstrained crystal's, and the bare levels the strained film's.", "hse06_gap_eV": 1.95, "r2scan_rvv10_gap_without_spin_orbit_coupling_eV": 0.79, "spin_orbit_coupling_included": true, "bare_ionisation_energy_eV": 5.35, "bare_electron_affinity_eV": 3.4}, "fit": "3 cells of Cu₂O(110) on 1 of ZnAl₂S₄(110), with [1-11] along [1-10], in 70.5 Å² and 228 atoms; the film is strained by −3.9% and −3.9% in the plane and +6.3% along its normal", "values": {"valence_offset_eV": 1.27, "conduction_offset_eV": -0.19, "work_of_separation_J_per_m2": 1.13, "shortest_distance_across_A": 1.81, "interface_dipole_eV": -0.89, "alignment": "straddling (type I), with the lower conduction edge in Cu₂O and the higher valence edge in Cu₂O"}, "standard_errors": {}, "definitions": {"valence_offset_eV": "The film's valence edge less the substrate's.", "conduction_offset_eV": "The film's conduction edge less the substrate's.", "work_of_separation_J_per_m2": "The energy to part the interface into two relaxed slabs, with the film still strained.", "shortest_distance_across_A": "The shortest distance between an atom of the substrate and one of the film.", "interface_dipole_eV": "How far joining raises the film's levels against the substrate's, from where a common vacuum level puts them."}, "search": ["the learned potential PET-MAD, with D3's dispersion, relaxed 32 placings, and has a work of separation of 1.32 J/m² for this one", "ZnAl₂S₄ ends, before relaxing and in one cell of its face, in AlS₂, Zn₂Al₂S₄ at 1.9 Å (the cut goes through a plane of Al₂S₄, and leaves it partly filled, with AlS₂)", "Cu₂O ends, before relaxing and in one cell of its face, in Cu, Cu₂O₂ at 1.5 Å, Cu₂ at 3.0 Å (the cut goes through a plane of Cu₂, and leaves it partly filled, with Cu)"], "other_endings": [], "bonding": "shortest distance across 1.81 Å (O–Al, the film's atom first); contacts within 1.17 times their covalent radii and 0.7 Å of both atoms' shortest: O–Al 1.4 per nm² at 1.81 Å, Cu–S 8.5 per nm² at 2.21–2.54 Å, Cu–Zn 1.4 per nm² at 2.39 Å, Cu–Al 1.4 per nm² at 2.73 Å", "structure": {"cell_A": [[7.058, 0.0, 0.0], [0.0, 9.982, 0.0], [0.0, 0.0, 60.48]], "symbols": "S Al S Zn Zn Al Al S S S S S S Al Al S S Zn Zn Al Al S S S S S S Al Al S S Zn Zn Al Al S S S S S S Al Al S S Zn Zn Al Al S S S S S S Al Al S S Zn Zn Al Al S S S S S S Al Al S S Zn Zn Al Al S S S S S Al S Cu Cu Cu O O Cu Cu Cu Cu O O Cu Cu Cu Cu O O Cu Cu Cu Cu O O Cu Cu Cu Cu O O Cu Cu Cu Cu O O Cu Cu Cu Cu O O Cu Cu Cu Cu O O Cu Cu Cu Cu O O Cu Cu Cu Cu O O Cu Cu Cu Cu O O Cu Cu Cu Cu O O Cu Cu Cu Cu O O Cu Cu Cu Cu O O Cu Cu Cu Cu O O Cu Cu Cu Cu O O Cu Cu Cu Cu O O Cu Cu Cu Cu O O Cu Cu Cu Cu O O Cu Cu Cu Cu O O Cu Cu Cu Cu O O Cu Cu Cu Cu O O Cu Cu Cu Cu O O Cu Cu Cu Cu O O Cu", "substrate_atoms": 84, "positions_from_the_learned_potential_A": [[7.06, 0.9, 7.04], [7.05, 8.89, 7.83], [7.05, 6.54, 7.52], [7.06, 2.34, 8.85], [3.53, 9.71, 9.69], [5.54, 6.06, 9.33], [1.51, 6.06, 9.33], [1.7, 8.53, 9.31], [1.84, 3.85, 9.03], [5.36, 8.53, 9.31], [5.21, 3.85, 9.03], [7.06, 6.34, 11.04], [3.53, 6.12, 10.66], [3.53, 3.75, 10.65], [7.06, 8.76, 11.07], [7.06, 1.15, 11.04], [3.53, 1.41, 11.07], [3.53, 7.4, 12.65], [7.06, 4.83, 12.84], [1.75, 1.3, 12.71], [5.31, 1.3, 12.71], [5.12, 3.66, 12.67], [5.38, 8.84, 12.75], [1.93, 3.66, 12.67], [1.67, 8.83, 12.75], [3.53, 1.34, 14.34], [7.06, 1.16, 14.34], [0.0, 8.73, 14.47], [3.53, 3.74, 14.47], [3.53, 6.15, 14.6], [7.06, 6.33, 14.6], [7.06, 2.5, 16.23], [3.53, 0.0, 16.23], [5.29, 6.24, 16.23], [1.76, 6.24, 16.23], [1.63, 8.64, 16.23], [1.89, 3.84, 16.23], [5.42, 8.64, 16.23], [5.16, 3.84, 16.23], [0.0, 6.33, 17.87], [3.53, 6.15, 17.87], [3.53, 3.74, 18.0], [0.0, 8.73, 18.0], [7.06, 1.16, 18.13], [3.53, 1.34, 18.13], [3.53, 7.49, 19.76], [0.0, 4.99, 19.76], [1.76, 1.25, 19.76], [5.29, 1.25, 19.76], [5.16, 3.65, 19.76], [5.42, 8.83, 19.76], [1.89, 3.65, 19.76], [1.63, 8.83, 19.76], [3.53, 1.34, 21.4], [0.0, 1.16, 21.4], [0.0, 8.73, 21.53], [3.53, 3.74, 21.53], [3.53, 6.15, 21.66], [0.0, 6.33, 21.66], [0.03, 2.49, 23.3], [3.51, 9.84, 23.14], [5.31, 6.23, 23.29], [1.75, 6.25, 23.3], [1.6, 8.63, 23.31], [1.9, 3.85, 23.32], [5.44, 8.63, 23.31], [5.19, 3.83, 23.27], [7.05, 6.3, 24.97], [3.54, 6.15, 24.9], [3.58, 3.78, 25.04], [7.01, 8.66, 25.16], [0.03, 1.13, 25.23], [3.5, 1.37, 24.94], [3.64, 7.61, 26.7], [0.12, 5.4, 27.22], [1.93, 1.14, 26.6], [5.11, 1.17, 26.56], [5.34, 3.53, 26.75], [5.48, 8.93, 26.93], [1.83, 3.66, 26.89], [1.64, 8.78, 26.83], [3.47, 1.24, 28.31], [3.74, 3.83, 28.34], [3.82, 6.1, 28.45], [6.5, 0.46, 53.44], [1.54, 0.19, 52.43], [6.06, 8.38, 52.42], [5.53, 1.83, 52.62], [4.28, 8.6, 52.59], [3.74, 9.36, 51.03], [6.01, 1.18, 50.94], [6.1, 8.55, 49.43], [1.38, 0.23, 49.43], [3.21, 0.14, 49.43], [6.61, 0.32, 49.42], [6.09, 1.07, 47.84], [3.74, 9.39, 47.84], [1.38, 0.24, 46.25], [6.09, 8.55, 46.25], [5.56, 1.82, 46.25], [4.27, 8.64, 46.25], [3.74, 9.39, 44.66], [6.09, 1.07, 44.65], [6.09, 8.56, 43.06], [1.39, 0.24, 43.06], [3.21, 0.15, 43.06], [6.62, 0.32, 43.06], [6.09, 1.07, 41.47], [3.74, 9.39, 41.47], [1.38, 0.24, 39.87], [6.09, 8.55, 39.87], [5.56, 1.82, 39.87], [4.27, 8.64, 39.87], [3.74, 9.39, 38.28], [6.09, 1.07, 38.28], [6.09, 8.56, 36.69], [1.39, 0.24, 36.68], [3.21, 0.15, 36.68], [6.62, 0.32, 36.68], [6.09, 1.07, 35.09], [3.74, 9.39, 35.09], [1.39, 0.37, 33.6], [6.11, 8.55, 33.69], [5.54, 1.83, 33.52], [4.3, 8.48, 33.63], [3.55, 9.35, 32.22], [5.93, 1.31, 31.78], [5.9, 9.01, 30.48], [1.02, 0.48, 30.57], [2.77, 0.25, 30.91], [6.35, 0.75, 30.09], [1.62, 2.43, 29.01], [1.79, 7.11, 53.44], [3.89, 6.84, 52.43], [1.35, 5.05, 52.42], [0.83, 8.48, 52.62], [6.63, 5.27, 52.59], [6.1, 6.03, 51.03], [1.3, 7.83, 50.94], [1.39, 5.22, 49.43], [3.74, 6.88, 49.43], [5.56, 6.8, 49.43], [1.91, 6.98, 49.42], [1.39, 7.73, 47.84], [6.09, 6.06, 47.84], [3.74, 6.89, 46.25], [1.39, 5.23, 46.25], [0.86, 8.47, 46.25], [6.62, 5.31, 46.25], [6.09, 6.06, 44.66], [1.39, 7.73, 44.65], [1.38, 5.23, 43.06], [3.74, 6.89, 43.06], [5.56, 6.81, 43.06], [1.91, 6.98, 43.06], [1.39, 7.73, 41.47], [6.09, 6.06, 41.47], [3.74, 6.89, 39.87], [1.39, 5.23, 39.87], [0.86, 8.47, 39.87], [6.62, 5.31, 39.87], [6.09, 6.06, 38.28], [1.39, 7.73, 38.28], [1.38, 5.23, 36.69], [3.74, 6.89, 36.68], [5.56, 6.81, 36.68], [1.91, 6.98, 36.68], [1.39, 7.73, 35.09], [6.09, 6.06, 35.09], [3.74, 6.75, 33.52], [1.4, 5.19, 33.46], [0.86, 8.61, 33.6], [6.64, 5.31, 33.5], [6.04, 6.29, 32.05], [1.2, 7.9, 31.94], [1.06, 5.49, 30.19], [3.51, 7.19, 30.6], [5.38, 7.28, 30.69], [1.66, 7.23, 30.34], [1.03, 7.49, 28.52], [4.15, 3.78, 53.44], [6.24, 3.52, 52.43], [3.7, 1.72, 52.42], [3.18, 5.16, 52.62], [1.92, 1.94, 52.59], [1.39, 2.7, 51.03], [3.66, 4.5, 50.94], [3.75, 1.89, 49.43], [6.09, 3.55, 49.43], [0.86, 3.47, 49.43], [4.26, 3.65, 49.42], [3.74, 4.4, 47.84], [1.39, 2.73, 47.84], [6.09, 3.57, 46.25], [3.74, 1.9, 46.25], [3.21, 5.14, 46.25], [1.91, 1.99, 46.25], [1.39, 2.74, 44.66], [3.74, 4.4, 44.65], [3.74, 1.9, 43.06], [6.09, 3.56, 43.06], [0.86, 3.48, 43.06], [4.27, 3.65, 43.06], [3.74, 4.4, 41.47], [1.39, 2.73, 41.47], [6.09, 3.57, 39.87], [3.74, 1.9, 39.87], [3.21, 5.14, 39.87], [1.91, 1.99, 39.87], [1.39, 2.74, 38.28], [3.74, 4.4, 38.28], [3.74, 1.9, 36.69], [6.09, 3.56, 36.68], [0.86, 3.48, 36.68], [4.27, 3.65, 36.68], [3.74, 4.4, 35.09], [1.39, 2.73, 35.09], [6.09, 3.57, 33.49], [3.71, 1.93, 33.48], [3.22, 5.01, 33.42], [1.88, 2.12, 33.45], [1.28, 2.91, 31.87], [3.72, 4.38, 31.74], [3.58, 1.89, 30.72], [6.01, 3.7, 30.36], [0.78, 3.65, 30.24], [4.17, 3.62, 30.09], [6.02, 6.29, 29.09]], "relaxed_positions_A": [[7.06, 0.9, 7.04], [7.05, 8.89, 7.83], [7.05, 6.54, 7.52], [7.06, 2.34, 8.85], [3.53, 9.71, 9.69], [5.54, 6.06, 9.33], [1.51, 6.06, 9.33], [1.7, 8.53, 9.31], [1.84, 3.85, 9.03], [5.36, 8.53, 9.31], [5.21, 3.85, 9.03], [7.06, 6.34, 11.04], [3.53, 6.12, 10.66], [3.53, 3.75, 10.65], [7.06, 8.76, 11.07], [7.06, 1.15, 11.04], [3.53, 1.41, 11.07], [3.53, 7.4, 12.65], [7.06, 4.83, 12.84], [1.75, 1.3, 12.71], [5.31, 1.3, 12.71], [5.12, 3.66, 12.67], [5.38, 8.84, 12.75], [1.93, 3.66, 12.67], [1.67, 8.83, 12.75], [3.53, 1.34, 14.34], [7.06, 1.16, 14.34], [0.0, 8.73, 14.47], [3.53, 3.74, 14.47], [3.53, 6.15, 14.6], [7.06, 6.33, 14.6], [7.06, 2.5, 16.23], [3.53, 0.0, 16.23], [5.29, 6.24, 16.23], [1.76, 6.24, 16.23], [1.63, 8.64, 16.23], [1.89, 3.84, 16.23], [5.42, 8.64, 16.23], [5.16, 3.84, 16.23], [0.0, 6.33, 17.87], [3.53, 6.15, 17.87], [3.53, 3.74, 18.0], [0.0, 8.73, 18.0], [7.06, 1.16, 18.13], [3.53, 1.34, 18.13], [3.53, 7.49, 19.76], [0.0, 4.99, 19.76], [1.76, 1.25, 19.76], [5.29, 1.25, 19.76], [5.16, 3.65, 19.76], [5.42, 8.83, 19.76], [1.89, 3.65, 19.76], [1.63, 8.83, 19.76], [3.53, 1.34, 21.4], [0.0, 1.16, 21.4], [0.0, 8.73, 21.53], [3.53, 3.74, 21.53], [3.53, 6.15, 21.66], [0.0, 6.33, 21.66], [0.03, 2.5, 23.31], [3.52, 9.86, 23.16], [5.31, 6.23, 23.3], [1.75, 6.24, 23.31], [1.6, 8.63, 23.31], [1.9, 3.85, 23.32], [5.44, 8.64, 23.3], [5.18, 3.83, 23.28], [7.05, 6.31, 24.99], [3.54, 6.15, 24.91], [3.58, 3.79, 25.07], [7.02, 8.67, 25.16], [0.05, 1.14, 25.23], [3.51, 1.37, 24.95], [3.64, 7.61, 26.72], [0.07, 5.36, 27.22], [1.94, 1.14, 26.61], [5.13, 1.19, 26.57], [5.34, 3.55, 26.76], [5.48, 8.94, 26.92], [1.84, 3.71, 26.91], [1.65, 8.79, 26.85], [3.5, 1.29, 28.3], [3.75, 3.82, 28.38], [3.89, 6.1, 28.45], [6.45, 0.46, 53.47], [1.49, 0.19, 52.46], [6.01, 8.38, 52.45], [5.48, 1.83, 52.66], [4.23, 8.6, 52.63], [3.7, 9.36, 51.06], [5.96, 1.18, 50.97], [6.05, 8.55, 49.47], [1.33, 0.23, 49.46], [3.16, 0.14, 49.46], [6.56, 0.32, 49.46], [6.04, 1.07, 47.88], [3.69, 9.39, 47.88], [1.34, 0.24, 46.28], [6.04, 8.56, 46.28], [5.51, 1.82, 46.28], [4.22, 8.64, 46.28], [3.69, 9.39, 44.69], [6.04, 1.07, 44.69], [6.04, 8.56, 43.1], [1.34, 0.24, 43.09], [3.16, 0.16, 43.09], [6.57, 0.32, 43.09], [6.04, 1.07, 41.5], [3.69, 9.39, 41.5], [1.34, 0.24, 39.91], [6.04, 8.56, 39.9], [5.51, 1.82, 39.91], [4.22, 8.64, 39.91], [3.69, 9.39, 38.31], [6.04, 1.07, 38.31], [6.04, 8.56, 36.72], [1.34, 0.24, 36.72], [3.16, 0.16, 36.72], [6.57, 0.32, 36.72], [6.04, 1.07, 35.13], [3.69, 9.39, 35.12], [1.34, 0.38, 33.62], [6.08, 8.55, 33.7], [5.52, 1.77, 33.5], [4.27, 8.49, 33.66], [3.5, 9.31, 32.22], [5.96, 1.29, 31.76], [5.97, 9.01, 30.38], [1.05, 0.45, 30.5], [2.79, 0.14, 30.82], [6.38, 0.78, 30.04], [1.56, 2.38, 29.02], [1.74, 7.11, 53.47], [3.84, 6.85, 52.46], [1.3, 5.05, 52.45], [0.78, 8.48, 52.66], [6.58, 5.27, 52.63], [6.05, 6.03, 51.06], [1.26, 7.83, 50.97], [1.34, 5.22, 49.47], [3.69, 6.88, 49.46], [5.51, 6.8, 49.46], [1.86, 6.98, 49.46], [1.34, 7.73, 47.88], [6.04, 6.06, 47.88], [3.69, 6.9, 46.28], [1.34, 5.23, 46.28], [0.81, 8.47, 46.28], [6.57, 5.32, 46.28], [6.04, 6.06, 44.69], [1.34, 7.73, 44.69], [1.34, 5.23, 43.1], [3.69, 6.89, 43.09], [5.51, 6.81, 43.09], [1.87, 6.98, 43.09], [1.34, 7.73, 41.5], [6.04, 6.06, 41.5], [3.69, 6.9, 39.91], [1.34, 5.23, 39.9], [0.81, 8.47, 39.91], [6.57, 5.32, 39.91], [6.04, 6.06, 38.31], [1.34, 7.73, 38.31], [1.34, 5.23, 36.72], [3.69, 6.89, 36.72], [5.51, 6.81, 36.72], [1.87, 6.98, 36.72], [1.34, 7.73, 35.13], [6.04, 6.06, 35.12], [3.68, 6.77, 33.51], [1.36, 5.19, 33.5], [0.83, 8.61, 33.62], [6.59, 5.28, 33.54], [6.04, 6.25, 32.07], [1.23, 7.84, 32.0], [1.05, 5.46, 30.24], [3.56, 7.25, 30.64], [5.43, 7.3, 30.72], [1.7, 7.17, 30.38], [1.05, 7.71, 28.68], [4.1, 3.79, 53.47], [6.19, 3.52, 52.46], [3.66, 1.72, 52.45], [3.13, 5.16, 52.66], [1.87, 1.94, 52.63], [1.34, 2.71, 51.06], [3.61, 4.51, 50.97], [3.7, 1.89, 49.47], [6.04, 3.55, 49.46], [0.81, 3.47, 49.46], [4.21, 3.65, 49.46], [3.69, 4.4, 47.88], [1.34, 2.74, 47.88], [6.04, 3.57, 46.28], [3.69, 1.9, 46.28], [3.16, 5.15, 46.28], [1.87, 1.99, 46.28], [1.34, 2.74, 44.69], [3.69, 4.4, 44.69], [3.69, 1.9, 43.1], [6.04, 3.56, 43.09], [0.81, 3.48, 43.09], [4.22, 3.65, 43.09], [3.69, 4.4, 41.5], [1.34, 2.74, 41.5], [6.04, 3.57, 39.91], [3.69, 1.9, 39.9], [3.16, 5.15, 39.91], [1.87, 1.99, 39.91], [1.34, 2.74, 38.31], [3.69, 4.4, 38.31], [3.69, 1.9, 36.72], [6.04, 3.56, 36.72], [0.81, 3.48, 36.72], [4.22, 3.65, 36.72], [3.69, 4.4, 35.13], [1.34, 2.74, 35.12], [6.04, 3.53, 33.5], [3.68, 1.92, 33.47], [3.18, 5.01, 33.44], [1.85, 2.13, 33.47], [1.28, 2.88, 31.86], [3.68, 4.35, 31.78], [3.54, 1.84, 30.77], [5.99, 3.68, 30.38], [0.77, 3.65, 30.24], [4.14, 3.6, 30.14], [6.06, 6.32, 29.13]], "largest_force_eV_per_A": 0.049}, "notes_on_the_results": {"warnings": ["ZnAl₂S₄'s bare levels, and so the dipole, are those of its partly filled plane, and may be far from a real surface's. So may the line-up, where the crystals hardly bond.", "Cu₂O's bare levels, and so the dipole, are those of its partly filled plane, and may be far from a real surface's. So may the line-up, where the crystals hardly bond.", "The joined cell has rearranged, moving an atom of Cu in Cu₂O by 3.1 Å, and another search could end elsewhere.", "Alone, the slab of Cu₂O has rearranged, moving an atom of Cu by 2.3 Å. Its bare levels are that slab's, and the work is measured against it."]}, "run_times": ["structure search with the learned potential PET-MAD and D3 (228 atoms): 566 s on 16 vCPUs (Intel Xeon).", "r²SCAN+rVV10 potentials and edges of a bulk crystal in our DFT code, 2 runs (6 to 14 atoms): 6 to 11 s each on 16 vCPUs (AMD EPYC, Intel Xeon).", "HSE06 band edges of a bulk crystal in our DFT code, 2 runs (6 to 14 atoms): 9 to 12 s each on 16 vCPUs (AMD EPYC).", "r²SCAN+rVV10 relaxation of a slab in our DFT code, 3 runs (84 to 228 atoms): 70 to 596 s each on 16 vCPUs (Intel Xeon).", "r²SCAN+rVV10 single point of a slab in our DFT code, 3 runs (84 to 228 atoms): 76 to 469 s each on 16 vCPUs (Intel Xeon)."]}